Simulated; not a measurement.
{"material": "P4₁2₁2 TeO₂(101) on I4₁/amd TbPO₄(110)", "family": "junctions of semiconductors and insulators", "design": {"substrate": "TbPO4", "film": "TeO2", "fit": 1}, "method": "One abrupt interface between two stoichiometric slabs in vacuum, at 0 K, with the film strained to the substrate. Indices are on the axes of each space group's standard setting. Each crystal was relaxed beforehand in r²SCAN+rVV10 in VASP. The learned potential PET-MAD ranked its faces and endings, and with D3 chose the arrangement, and but for magnetic metals and some other magnets set the film's thinning and inner displacements and each slab's far face, which DFT holds as they are. r²SCAN+rVV10 in our DFT code (PAW, 480 eV, dipole correction) relaxed up to 6 Å on each side of the interface, and the same atoms of each slab alone, for up to three pairs of endings. The values are those of the pair with the highest work of separation less the cost of its two cuts, which is the potential's less what the bare slabs gain in DFT. Band edges are those of the unstrained bulk crystals in HSE06, plus any spin–orbit shift from r²SCAN in VASP, lined up by the atoms' potentials in each slab's middle, and followed to the interface along any field there.", "check_against_measurements": {"summary": "The valence offsets were compared with published measurements on 103 pairs, whatever face was measured, and the conduction offsets on 40, many of them derived from measured gaps. They were 0.91 and 0.93 eV off (root mean square). Half of the valence offsets were within 0.38 eV, but 19 missed by over 1 eV, and the worst by 3.9 eV. Sorted afterwards, those with a face that is said to be made neutral by a partly filled plane, or with a warning of a field, did no better than predicting no change, and those with a gap of over 6 eV were about 1.2 eV off. The work and the dipole are unchecked. About a fifth of the library was added after this comparison: most of its magnets, ordered alloys and semimetals, every crystal of over 24 atoms, and those with Pr, Nd or a noble gas.", "properties": {"valence offset": {"bar": "missed, with a mean error in a change of 0.92 eV, against a bar of 0.35 and 1.76 for predicting no change", "least_change_taken_as_resolved": "0.95 eV"}, "conduction offset": {"bar": "missed, with a mean error in a change of 0.70 eV, against a bar of 0.35 and 1.42 for predicting no change", "least_change_taken_as_resolved": "0.95 eV"}}}, "known_limit": "Where our DFT code holds a lanthanide's 4f shell in the core, it uses pslibrary's PAW files with an added f projector. That projector was set by agreement with VASP, so a repeat in VASP isn't wholly independent.", "warnings": ["The 4f electrons of Tb are held in the core, as for a trivalent atom, by pslibrary's PAW files with an added f projector that was set by agreement with VASP.", "Nothing tests how far the two crystals would react in time, or whether this interface could be grown. Other faces, endings or oxygen contents can give very different values."], "caution": "Some of these results are doubtful; see the notes after them.", "substrate": {"formula": "TbPO4", "space_group": "I4_1/amd", "lattice_lengths_A": [6.882, 6.882, 6.04], "face": "(110)", "cells_in_the_ending": 1, "outer_planes_before_relaxing": "O₂, TbP at 0.9 Å, O₂ at 1.7 Å, O₂ at 2.4 Å", "on_the_relaxed_bare_face": "each element's outermost atom lies at a depth of 0.0 Å for O, 0.8 Å for P and 1.0 Å for Tb", "hse06_gap_eV": 7.91, "r2scan_rvv10_gap_without_spin_orbit_coupling_eV": 6.7, "spin_orbit_coupling_included": true, "bare_ionisation_energy_eV": 8.93, "bare_electron_affinity_eV": 1.02}, "film": {"formula": "TeO2", "space_group": "P4_12_12", "lattice_lengths_A": [4.776, 4.776, 7.6], "face": "(101)", "cells_in_the_ending": 1, "outer_planes_before_relaxing": "TeO₂, TeO at 0.9 Å, O at 1.2 Å, TeO at 1.7 Å", "on_the_relaxed_bare_face": "each element's outermost atom lies at a depth of 0.0 Å for O and 0.1 Å for Te", "note": "The lattice lengths are the unstrained crystal's, and the bare levels the strained film's.", "hse06_gap_eV": 4.13, "r2scan_rvv10_gap_without_spin_orbit_coupling_eV": 3.46, "spin_orbit_coupling_included": true, "bare_ionisation_energy_eV": 6.95, "bare_electron_affinity_eV": 2.83}, "fit": "2 cells of TeO₂(101) on 3 of TbPO₄(110), with [010] along [1-10], in 88.2 Å² and 264 atoms; the film is strained by +1.9% and +0.9% in the plane and −1.6% along its normal", "values": {"valence_offset_eV": 1.19, "conduction_offset_eV": -2.59, "work_of_separation_J_per_m2": 0.73, "shortest_distance_across_A": 2.25, "interface_dipole_eV": -0.78, "alignment": "straddling (type I), with the lower conduction edge in TeO₂ and the higher valence edge in TeO₂"}, "standard_errors": {}, "definitions": {"valence_offset_eV": "The film's valence edge less the substrate's.", "conduction_offset_eV": "The film's conduction edge less the substrate's.", "work_of_separation_J_per_m2": "The energy to part the interface into two relaxed slabs, with the film still strained.", "shortest_distance_across_A": "The shortest distance between an atom of the substrate and one of the film.", "interface_dipole_eV": "How far joining raises the film's levels against the substrate's, from where a common vacuum level puts them."}, "search": ["the learned potential PET-MAD, with D3's dispersion, relaxed 32 placings, and has a work of separation of 0.73 J/m² for this one", "TbPO₄ ends, before relaxing and in one cell of its face, in O₂, TbP at 0.9 Å, O₂ at 1.7 Å, O₂ at 2.4 Å", "TeO₂ ends, before relaxing and in one cell of its face, in TeO₂, TeO at 0.9 Å, O at 1.2 Å, TeO at 1.7 Å", "TeO₂ is chiral, and the search may have laid it in either hand", "the potential has no spin, and was given Y in place of Tb"], "other_endings": [], "bonding": "shortest distance across 2.25 Å (O–Tb, the film's atom first); contacts within 1.17 times their covalent radii and 0.7 Å of both atoms' shortest: O–Tb 5.7 per nm² at 2.25–2.76 Å, Te–O 1.1 per nm² at 2.26 Å", "structure": {"cell_A": [[-8.27, 5.132, 0.0], [-0.642, -10.264, 0.0], [0.0, 0.0, 53.76]], "symbols": "O O Tb P O O O O Tb P O O O O Tb P O O O O Tb P O O O O Tb P O O O O Tb P O O O O Tb P O O O O Tb P O O O O Tb P O O O O Tb P O O O O Tb P O O O O Tb P O O O O Tb P O O O O Tb P O O O O Tb P O O O O Tb P O O O O Tb P O O O O Tb P O O O O Tb P O O O O Tb P O O O O Tb P O O O O Tb P O O O O Tb P O O O O Tb P O O Te O O O Te O O Te O O O Te Te O O O Te O O Te O O O Te Te O O O Te O O Te O O O Te Te O O O Te O O Te O O O Te Te O O O Te O O Te O O O Te Te O O O Te O O Te O O O Te Te O O O Te O O Te O O O Te Te O O O Te O O Te O O O Te Te O O O Te O O Te O O O Te Te O O O Te O O Te O O O Te", "substrate_atoms": 144, "positions_from_the_learned_potential_A": [[-6.94, 1.26, 7.38], [-4.5, -1.27, 7.37], [-0.32, -5.13, 8.38], [-4.46, -2.57, 8.17], [-8.28, 2.29, 9.06], [-3.19, -2.29, 9.07], [-1.94, -4.78, 9.88], [-1.25, -0.35, 9.88], [-1.59, -2.57, 10.69], [-3.19, -5.13, 10.72], [-3.39, -3.87, 11.57], [-8.06, 3.87, 11.57], [-2.65, -1.26, 12.28], [-0.53, -3.87, 12.28], [-4.46, -2.57, 13.13], [-0.32, -5.13, 13.13], [-4.09, -0.36, 13.98], [-7.36, 0.36, 13.98], [-0.36, -2.2, 14.71], [-2.82, -2.93, 14.71], [-3.18, -5.13, 15.57], [-1.59, -2.57, 15.57], [-1.81, -1.3, 16.42], [-1.37, -3.83, 16.42], [-6.78, 1.3, 17.15], [-4.68, -1.3, 17.15], [-0.32, -5.13, 18.0], [-4.46, -2.57, 18.0], [-8.23, 2.2, 18.85], [-3.23, -2.2, 18.85], [-1.96, -4.77, 19.58], [-1.23, -0.36, 19.58], [-1.59, -2.57, 20.43], [-3.18, -5.13, 20.43], [-3.4, -3.87, 21.28], [-8.05, 3.87, 21.28], [-2.67, -1.25, 22.0], [-0.55, -3.84, 22.03], [-4.44, -2.57, 22.85], [-0.35, -5.12, 22.86], [-4.12, -0.36, 23.72], [-7.37, 0.38, 23.7], [-0.29, -2.21, 24.45], [-2.79, -2.89, 24.41], [-3.26, -5.11, 25.36], [-1.56, -2.55, 25.27], [-1.72, -1.33, 26.17], [-1.4, -3.86, 26.07], [-1.86, -9.01, 7.38], [-7.04, 3.86, 7.37], [-2.87, -0.0, 8.38], [-7.0, 2.56, 8.17], [-3.19, -7.98, 9.06], [-5.73, 2.85, 9.07], [-4.49, 0.35, 9.88], [-4.43, -5.48, 9.88], [-4.78, -7.7, 10.69], [-5.73, 0.0, 10.72], [-5.93, 1.27, 11.57], [-2.98, -6.4, 11.57], [-5.84, -6.4, 12.28], [-3.07, 1.26, 12.28], [-7.0, 2.57, 13.13], [-2.86, 0.0, 13.13], [-7.28, -5.49, 13.98], [-1.64, 0.36, 13.98], [-3.55, -7.34, 14.71], [-5.36, 2.2, 14.71], [-5.73, 0.0, 15.57], [-4.13, 2.57, 15.57], [-5.0, -6.44, 16.42], [-3.91, 1.3, 16.42], [-1.69, -8.96, 17.15], [-7.22, 3.83, 17.15], [-2.86, 0.0, 18.0], [-7.0, 2.57, 18.0], [-3.14, -8.06, 18.85], [-5.77, 2.93, 18.85], [-4.5, 0.36, 19.58], [-4.41, -5.49, 19.58], [-4.13, 2.57, 20.43], [-5.73, 0.0, 20.43], [-5.94, 1.26, 21.29], [-2.97, -6.4, 21.28], [-5.81, -6.41, 22.0], [-3.1, 1.27, 22.03], [-6.98, 2.57, 22.84], [-2.88, 0.0, 22.87], [-7.26, -5.53, 23.69], [-1.64, 0.35, 23.72], [-3.52, -7.38, 24.5], [-5.35, 2.17, 24.51], [-5.82, 0.04, 25.25], [-4.09, 2.47, 25.36], [-4.9, -6.59, 26.29], [-3.9, 1.12, 26.13], [-4.4, -3.87, 7.38], [-1.96, -6.4, 7.37], [-6.05, -5.13, 8.38], [-1.91, -7.7, 8.17], [-5.73, -2.85, 9.06], [-0.64, -7.42, 9.07], [-7.67, -4.78, 9.88], [-6.97, -0.35, 9.88], [-7.32, -2.57, 10.69], [-0.64, -10.26, 10.72], [-0.85, -9.0, 11.57], [-5.52, -1.27, 11.57], [-8.38, -1.26, 12.28], [-6.26, -3.87, 12.28], [-1.91, -7.7, 13.13], [-6.05, -5.13, 13.13], [-1.55, -5.49, 13.98], [-4.82, -4.77, 13.98], [-6.09, -2.2, 14.71], [-8.55, -2.93, 14.71], [-0.0, 0.0, 15.57], [-7.32, -2.57, 15.57], [-7.54, -1.3, 16.42], [-7.1, -3.83, 16.42], [-4.24, -3.83, 17.15], [-2.13, -6.44, 17.15], [-6.05, -5.13, 18.0], [-1.91, -7.7, 18.0], [-5.68, -2.93, 18.85], [-0.69, -7.34, 18.85], [-7.68, -4.77, 19.58], [-6.95, -0.36, 19.58], [-7.32, -2.57, 20.43], [0.0, 0.0, 20.43], [-0.86, -9.0, 21.28], [-5.52, -1.26, 21.29], [-8.39, -1.23, 21.99], [-6.25, -3.88, 22.01], [-1.93, -7.69, 22.86], [-6.03, -5.14, 22.86], [-1.57, -5.49, 23.73], [-4.81, -4.78, 23.72], [-6.03, -2.16, 24.43], [-8.5, -2.94, 24.3], [-8.87, -5.13, 25.25], [-7.31, -2.57, 25.22], [-7.55, -1.3, 26.04], [-7.13, -3.83, 26.05], [-3.4, -4.94, 46.33], [-7.95, -4.55, 46.22], [-7.35, -0.44, 46.39], [-5.7, 1.76, 45.9], [-7.54, 1.47, 45.6], [-4.91, -4.91, 45.19], [-6.16, -2.42, 44.93], [-8.27, 5.1, 44.73], [-7.69, 3.3, 44.51], [-7.07, -4.88, 43.59], [-7.57, 0.72, 43.85], [-5.6, -3.74, 43.59], [-6.03, 0.15, 42.46], [-6.8, -2.51, 42.34], [-5.53, 1.95, 42.2], [-5.23, -5.79, 41.74], [-6.35, 3.79, 41.46], [-7.44, -0.04, 41.21], [-0.5, -2.76, 40.9], [-7.59, -2.84, 40.65], [-7.43, -4.7, 40.39], [-5.63, -2.75, 39.86], [-6.24, 3.02, 39.74], [-8.34, 1.03, 39.65], [-4.69, 2.34, 38.48], [-1.35, -2.98, 38.38], [-4.81, -6.13, 38.24], [-3.89, -3.66, 37.75], [-5.64, -4.3, 37.48], [-6.08, 2.14, 37.23], [-7.42, 4.55, 36.93], [-2.1, -3.22, 36.67], [-6.07, -2.52, 36.41], [-8.42, 1.99, 35.88], [-5.53, -5.06, 35.76], [-6.99, 3.21, 35.67], [-3.98, -5.75, 34.5], [-8.27, 4.33, 34.4], [-3.46, -3.95, 34.26], [-6.67, 1.09, 33.77], [-8.42, 0.45, 33.5], [-5.37, -5.95, 33.25], [-6.71, -3.53, 32.95], [-0.74, -1.01, 32.64], [-0.56, -2.91, 32.43], [-7.05, 4.15, 31.88], [-4.17, -2.95, 31.82], [-6.27, -4.88, 31.69], [-6.81, -0.95, 30.4], [-7.4, -3.87, 30.24], [-6.41, 0.78, 29.91], [-5.98, -6.84, 29.52], [-7.02, 2.75, 28.84], [-3.98, -3.71, 29.45], [-1.3, -3.77, 28.95], [-8.14, -3.85, 28.48], [-7.95, -5.68, 27.84], [-4.39, -3.78, 26.77], [-6.68, 1.89, 27.26], [-4.08, -2.44, 28.0], [-7.53, -2.37, 46.33], [-3.82, -7.11, 46.22], [-3.21, -3.01, 46.39], [-1.57, -0.81, 45.9], [-3.41, -1.1, 45.6], [-0.78, -7.48, 45.19], [-2.03, -4.98, 44.93], [-4.14, 2.53, 44.73], [-3.56, 0.73, 44.51], [-2.93, -7.45, 43.59], [-3.44, -1.84, 43.85], [-1.46, -6.3, 43.59], [-1.89, -2.42, 42.46], [-2.66, -5.07, 42.34], [-1.4, -0.62, 42.2], [-1.1, -8.36, 41.74], [-2.21, 1.22, 41.46], [-3.3, -2.61, 41.21], [-4.64, -0.19, 40.9], [-3.45, -5.4, 40.65], [-3.29, -7.27, 40.39], [-1.5, -5.32, 39.86], [-2.11, 0.46, 39.74], [-4.21, -1.53, 39.65], [-0.55, -0.23, 38.48], [-5.48, -0.41, 38.38], [-0.68, -8.7, 38.24], [-8.02, -1.09, 37.75], [-1.5, -6.86, 37.48], [-1.95, -0.43, 37.23], [-3.28, 1.99, 36.93], [-6.24, -0.66, 36.67], [-1.94, -5.09, 36.41], [-4.28, -0.57, 35.88], [-1.4, -7.63, 35.76], [-2.86, 0.65, 35.67], [-8.11, -3.18, 34.5], [-4.13, 1.76, 34.4], [-7.6, -1.38, 34.26], [-2.53, -1.48, 33.77], [-4.28, -2.12, 33.5], [-1.24, -8.51, 33.25], [-2.57, -6.1, 32.95], [-4.87, 1.5, 32.66], [-4.77, -0.37, 32.39], [-2.94, 1.58, 31.9], [-8.24, -0.34, 31.77], [-2.2, -7.43, 31.66], [-2.45, -3.48, 30.72], [-3.4, -6.21, 30.42], [-2.15, -1.7, 30.4], [-1.6, -9.41, 29.31], [-2.35, 0.62, 27.89], [-8.43, -1.27, 29.35], [-5.8, -1.77, 28.41], [-4.23, -6.29, 28.7], [-3.88, -8.17, 28.66], [-2.26, -6.0, 27.41], [-1.7, -8.94, 26.74], [-0.63, -5.12, 27.8]], "relaxed_positions_A": [[-6.94, 1.26, 7.38], [-4.5, -1.27, 7.37], [-0.32, -5.13, 8.38], [-4.46, -2.57, 8.17], [-8.28, 2.29, 9.06], [-3.19, -2.29, 9.07], [-1.94, -4.78, 9.88], [-1.25, -0.35, 9.88], [-1.59, -2.57, 10.69], [-3.19, -5.13, 10.72], [-3.39, -3.87, 11.57], [-8.06, 3.87, 11.57], [-2.65, -1.26, 12.28], [-0.53, -3.87, 12.28], [-4.46, -2.57, 13.13], [-0.32, -5.13, 13.13], [-4.09, -0.36, 13.98], [-7.36, 0.36, 13.98], [-0.36, -2.2, 14.71], [-2.82, -2.93, 14.71], [-3.18, -5.13, 15.57], [-1.59, -2.57, 15.57], [-1.81, -1.3, 16.42], [-1.37, -3.83, 16.42], [-6.78, 1.3, 17.15], [-4.68, -1.3, 17.15], [-0.32, -5.13, 18.0], [-4.46, -2.57, 18.0], [-8.23, 2.2, 18.85], [-3.23, -2.2, 18.85], [-1.96, -4.77, 19.58], [-1.23, -0.36, 19.58], [-1.59, -2.57, 20.43], [-3.18, -5.13, 20.43], [-3.4, -3.87, 21.29], [-8.05, 3.87, 21.29], [-2.67, -1.25, 22.03], [-0.55, -3.85, 22.04], [-4.45, -2.55, 22.88], [-0.34, -5.12, 22.88], [-4.13, -0.35, 23.76], [-7.37, 0.38, 23.73], [-0.28, -2.22, 24.48], [-2.78, -2.9, 24.43], [-3.25, -5.12, 25.37], [-1.55, -2.57, 25.29], [-1.72, -1.36, 26.21], [-1.37, -3.88, 26.09], [-1.86, -9.01, 7.38], [-7.04, 3.86, 7.37], [-2.87, -0.0, 8.38], [-7.0, 2.56, 8.17], [-3.19, -7.98, 9.06], [-5.73, 2.85, 9.07], [-4.49, 0.35, 9.88], [-4.43, -5.48, 9.88], [-4.78, -7.7, 10.69], [-5.73, 0.0, 10.72], [-5.93, 1.27, 11.57], [-2.98, -6.4, 11.57], [-5.84, -6.4, 12.28], [-3.07, 1.26, 12.28], [-7.0, 2.57, 13.13], [-2.86, 0.0, 13.13], [-7.28, -5.49, 13.98], [-1.64, 0.36, 13.98], [-3.55, -7.34, 14.71], [-5.36, 2.2, 14.71], [-5.73, 0.0, 15.57], [-4.13, 2.57, 15.57], [-5.0, -6.44, 16.42], [-3.91, 1.3, 16.42], [-1.69, -8.96, 17.15], [-7.22, 3.83, 17.15], [-2.86, 0.0, 18.0], [-7.0, 2.57, 18.0], [-3.14, -8.06, 18.85], [-5.77, 2.93, 18.85], [-4.5, 0.36, 19.58], [-4.41, -5.49, 19.58], [-4.13, 2.57, 20.43], [-5.73, 0.0, 20.43], [-5.95, 1.26, 21.28], [-2.96, -6.4, 21.28], [-5.8, -6.4, 22.01], [-3.11, 1.27, 22.05], [-6.97, 2.57, 22.86], [-2.89, 0.0, 22.9], [-7.25, -5.53, 23.71], [-1.64, 0.35, 23.74], [-3.51, -7.39, 24.52], [-5.35, 2.17, 24.53], [-5.86, 0.07, 25.36], [-4.08, 2.47, 25.39], [-4.89, -6.6, 26.32], [-3.89, 1.12, 26.16], [-4.4, -3.87, 7.38], [-1.96, -6.4, 7.37], [-6.05, -5.13, 8.38], [-1.91, -7.7, 8.17], [-5.73, -2.85, 9.06], [-0.64, -7.42, 9.07], [-7.67, -4.78, 9.88], [-6.97, -0.35, 9.88], [-7.32, -2.57, 10.69], [-0.64, -10.26, 10.72], [-0.85, -9.0, 11.57], [-5.52, -1.27, 11.57], [-8.38, -1.26, 12.28], [-6.26, -3.87, 12.28], [-1.91, -7.7, 13.13], [-6.05, -5.13, 13.13], [-1.55, -5.49, 13.98], [-4.82, -4.77, 13.98], [-6.09, -2.2, 14.71], [-8.55, -2.93, 14.71], [0.0, 0.0, 15.57], [-7.32, -2.57, 15.57], [-7.54, -1.3, 16.42], [-7.1, -3.83, 16.42], [-4.24, -3.83, 17.15], [-2.13, -6.44, 17.15], [-6.05, -5.13, 18.0], [-1.91, -7.7, 18.0], [-5.68, -2.93, 18.85], [-0.69, -7.34, 18.85], [-7.68, -4.77, 19.58], [-6.95, -0.36, 19.58], [-7.32, -2.57, 20.43], [0.0, 0.0, 20.43], [-0.86, -9.0, 21.28], [-5.51, -1.26, 21.29], [-8.38, -1.23, 22.01], [-6.26, -3.87, 22.03], [-1.93, -7.7, 22.87], [-6.03, -5.14, 22.87], [-1.56, -5.5, 23.74], [-4.81, -4.78, 23.73], [-6.02, -2.14, 24.5], [-8.49, -2.96, 24.3], [-8.87, -5.14, 25.28], [-7.32, -2.57, 25.24], [-7.62, -1.31, 26.06], [-7.14, -3.83, 26.08], [-3.4, -4.93, 46.32], [-7.96, -4.54, 46.22], [-7.36, -0.43, 46.39], [-5.71, 1.77, 45.9], [-7.55, 1.48, 45.6], [-4.92, -4.9, 45.18], [-6.17, -2.41, 44.92], [-8.28, 5.11, 44.73], [-7.7, 3.31, 44.51], [-7.07, -4.87, 43.59], [-7.58, 0.73, 43.85], [-5.61, -3.73, 43.59], [-6.03, 0.16, 42.46], [-6.8, -2.5, 42.34], [-5.54, 1.96, 42.2], [-5.24, -5.79, 41.74], [-6.35, 3.8, 41.45], [-7.44, -0.03, 41.21], [-0.51, -2.75, 40.9], [-7.6, -2.83, 40.64], [-7.43, -4.69, 40.39], [-5.64, -2.74, 39.85], [-6.25, 3.03, 39.73], [-8.35, 1.04, 39.65], [-4.69, 2.35, 38.48], [-1.35, -2.97, 38.37], [-4.82, -6.12, 38.23], [-3.89, -3.65, 37.75], [-5.64, -4.29, 37.48], [-6.09, 2.15, 37.23], [-7.42, 4.56, 36.92], [-2.11, -3.22, 36.67], [-6.08, -2.51, 36.41], [-8.42, 2.0, 35.87], [-5.54, -5.05, 35.76], [-7.0, 3.22, 35.67], [-3.98, -5.74, 34.5], [-8.27, 4.34, 34.39], [-3.47, -3.94, 34.26], [-6.67, 1.09, 33.77], [-8.43, 0.46, 33.5], [-5.38, -5.94, 33.25], [-6.71, -3.52, 32.94], [-0.74, -1.02, 32.65], [-0.56, -2.9, 32.43], [-7.06, 4.17, 31.89], [-4.2, -2.94, 31.83], [-6.27, -4.88, 31.7], [-6.83, -0.93, 30.41], [-7.38, -3.88, 30.23], [-6.43, 0.79, 29.89], [-6.0, -6.85, 29.48], [-7.02, 2.73, 28.79], [-4.03, -3.69, 29.46], [-1.36, -3.82, 28.96], [-8.14, -3.87, 28.5], [-7.97, -5.7, 27.82], [-4.38, -3.78, 26.78], [-6.64, 1.87, 27.22], [-4.06, -2.44, 28.0], [-7.54, -2.36, 46.32], [-3.83, -7.1, 46.22], [-3.22, -3.0, 46.39], [-1.57, -0.8, 45.9], [-3.41, -1.09, 45.6], [-0.78, -7.47, 45.18], [-2.04, -4.98, 44.92], [-4.14, 2.54, 44.73], [-3.57, 0.74, 44.51], [-2.94, -7.44, 43.59], [-3.45, -1.84, 43.85], [-1.47, -6.3, 43.59], [-1.9, -2.41, 42.46], [-2.67, -5.06, 42.34], [-1.4, -0.61, 42.2], [-1.1, -8.35, 41.74], [-2.22, 1.23, 41.45], [-3.31, -2.6, 41.21], [-4.64, -0.19, 40.9], [-3.46, -5.39, 40.64], [-3.3, -7.26, 40.39], [-1.51, -5.31, 39.85], [-2.11, 0.47, 39.73], [-4.21, -1.52, 39.65], [-0.56, -0.22, 38.48], [-5.49, -0.41, 38.37], [-0.68, -8.69, 38.23], [-8.03, -1.09, 37.75], [-1.51, -6.85, 37.48], [-1.96, -0.42, 37.23], [-3.29, 1.99, 36.92], [-6.24, -0.65, 36.67], [-1.95, -5.08, 36.41], [-4.29, -0.56, 35.87], [-1.4, -7.62, 35.76], [-2.86, 0.66, 35.67], [-8.12, -3.17, 34.5], [-4.14, 1.77, 34.39], [-7.6, -1.38, 34.26], [-2.54, -1.47, 33.77], [-4.29, -2.11, 33.5], [-1.25, -8.51, 33.25], [-2.58, -6.09, 32.94], [-4.88, 1.51, 32.67], [-4.78, -0.36, 32.38], [-2.95, 1.59, 31.91], [-8.22, -0.33, 31.76], [-2.22, -7.43, 31.67], [-2.5, -3.47, 30.71], [-3.43, -6.21, 30.43], [-2.19, -1.71, 30.37], [-1.6, -9.44, 29.3], [-2.35, 0.62, 27.91], [-8.43, -1.28, 29.36], [-5.75, -1.71, 28.34], [-4.23, -6.29, 28.71], [-3.86, -8.16, 28.67], [-2.24, -6.03, 27.42], [-1.73, -8.95, 26.75], [-0.64, -5.14, 27.82]], "largest_force_eV_per_A": 0.025}, "notes_on_the_results": {"warnings": ["The slab of TeO₂ carries a field, by which its levels are put 0.12 eV higher at the interface than in its middle. The values are less sure for that.", "The joined cell has rearranged, moving an atom of O in TeO₂ by 2.9 Å, and another search could end elsewhere.", "The crystals have begun to react or mix, and the values include that. These atoms have lost at least half of their shortest bonds to their own crystal, and are bonded to the other: 1 O of TeO₂ (from Te to Tb)."]}, "run_times": ["structure search with the learned potential PET-MAD and D3 (264 atoms): 1,331 s on 16 vCPUs (AMD EPYC).", "r²SCAN+rVV10 potentials and edges of a bulk crystal in our DFT code, 2 runs (12 atoms): 5 s each on 16 vCPUs (AMD EPYC).", "HSE06 band edges of a bulk crystal in our DFT code (12 atoms): 36 s on 16 vCPUs (AMD EPYC).", "HSE06 band edges of a bulk crystal in our DFT code (12 atoms): 10 s on 16 vCPUs (AMD EPYC).", "r²SCAN+rVV10 relaxation of a slab in our DFT code, 3 runs (120 to 264 atoms): 92 to 920 s each on 16 vCPUs (Intel Xeon).", "r²SCAN+rVV10 single point of a slab in our DFT code (264 atoms): 379 s on 60 vCPUs (Intel Xeon).", "r²SCAN+rVV10 single point of a slab in our DFT code, 2 runs (120 to 144 atoms): 186 to 258 s each on 16 vCPUs (Intel Xeon)."]}